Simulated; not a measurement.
{"formula": "AgSb3S5", "space_group": "C2/m", "property": "Bader charges", "method": {"name": "r²SCAN, with Bader's analysis of the density", "program": "our DFT code", "known_error": "In our tests on over 100 crystals, our DFT code's and VASP's mean charges of an element differed by 0.01 e in the median, and by about 0.3 e at most, in perchlorates, where our DFT code's match a calculation with all the electrons."}, "notes": ["Sites are numbered by element in the order of the structure's list, and are given only where an element's atoms differ by 0.05 e or more.", "A Bader charge is not an oxidation state: in a salt it's usually smaller, and in an alloy it also counts how the atoms share the space.", "Our own script averages the atoms' charges, and gives any maximum of the density on a bond between two like atoms of a non-metal or metalloid to those atoms.", "The values leave out spin–orbit coupling.", "The remaining notes are on the crystal's structure and ground state.", "r²SCAN puts Cu's and Ag's filled d levels too high, so such a compound's gap is typically 0.6 to 1.1 eV too narrow, and can close."], "values": {"mean_charges_e": {"Ag": 0.49, "Sb": 1.27, "S": -0.86}, "charges_of_unlike_sites_e": {"Ag1": 0.51, "Ag2": 0.46, "S1": -0.84, "S2": -0.89, "S3": -0.83, "S4": -0.85, "S5": -0.88}, "mean_basin_volumes_Å3": {"Ag": 19.8, "Sb": 21.2, "S": 25.9}}, "structure": {"cell": {"a": 13.368, "b": 3.936, "c": 16.307, "beta": 96.68}, "sites": [["Ag", "2a", 0, 0, 0], ["Ag", "2d", 0, 0.5, 0.5], ["Sb", "4i", 0.0201, 0, 0.2871], ["Sb", "4i", 0.2449, 0, 0.613], ["Sb", "4i", 0.285, 0, 0.1057], ["S", "4i", 0.0748, 0, 0.863], ["S", "4i", 0.145, 0, 0.4413], ["S", "4i", 0.3452, 0, 0.9671], ["S", "4i", 0.3515, 0, 0.7538], ["S", "4i", 0.4051, 0, 0.3528]], "relaxed_in": "r²SCAN", "starting_structure": "a guess, made by putting other elements into another crystal's structure, and relaxing or resizing it with learned potentials"}, "ground_state": {"method": "r²SCAN", "program": "our DFT code", "energy_above_hull_meV_per_atom": 35, "magnetic_order": "none"}, "run_times": {"this_property": ["Our DFT code, r²SCAN single point with Bader charges (18 atoms, 120 k-points): 15 s on 16 vCPUs (AMD EPYC)."]}}